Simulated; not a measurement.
{"formula": "KBe2H5", "space_group": "C2", "property": "orbital make-up of the electronic states", "method": {"name": "r²SCAN, with Löwdin's projections of the states", "program": "our DFT code", "known_error": "In our tests on 61 crystals, our DFT code and VASP agreed within 0.05 eV on a centre and 1 point on a share nine times in ten, but another choice of orbitals often changes a share by 10 to 60% of itself, and typically moves a centre by 0.1 eV, or by 0.3 for an early metal's d and 0.7 for a metal's p."}, "notes": ["Our DFT code projects the states on free atoms' orbitals, made orthogonal by Löwdin's method, and our own script averages over energy, so counts and shares are approximate.", "A shell's centre is the mean energy of the middle 80% of its filled states, over all its element's atoms, and its marks are the means around their 10% and 90% points. Its count includes its share of the bonds, so a formally empty shell has one too.", "Energies are from the valence-band top, and states are counted down to −12 eV, or −17 for K 3p. A shell may have gaps between its marks, so its centre is a mean and needn't be a level. Weight in a distant band can pull a mark far out, and the centre too.", "The shares of the highest filled and the lowest empty state are means over any states that are degenerate with them. Those within 0.3 eV can differ, since a flatter band nearby can outweigh that state.", "The remaining notes are on the crystal's structure and ground state.", "The gap in r²SCAN is typically 20 to 30% too narrow, by our tests."], "caution": "Some of these results are doubtful; see the notes after them.", "values": {"filled_shells": {"K 3p": {"electrons_per_atom": 6.0, "centre_eV": -12.09, "lower_mark_eV": -12.2, "upper_mark_eV": -12.0}, "H 1s": {"electrons_per_atom": 1.1, "centre_eV": -2.37, "lower_mark_eV": -5.5, "upper_mark_eV": -0.8}}, "shares_within_0.3_eV_of_the_valence_band_top_percent": {"H 1s": 68, "the rest": 32}, "shares_within_0.3_eV_of_the_conduction_band_bottom_percent": {"H 1s": 14, "the rest": 86}, "shares_of_the_highest_filled_state_percent": {"H 1s": 69, "the rest": 31}, "shares_of_the_lowest_empty_state_percent": {"H 1s": 15, "the rest": 85}}, "structure": {"cell": {"a": 7.417, "b": 4.142, "c": 5.722, "beta": 92.88}, "sites": [["K", "2a", 0, 0, 0], ["Be", "4c", 0.1663, 0.5838, 0.5781], ["H", "2b", 0, 0.7473, 0.5], ["H", "4c", 0.1629, 0.4816, 0.8104], ["H", "4c", 0.2002, 0.3414, 0.406]], "relaxed_in": "r²SCAN", "starting_structure": "a guess, made by putting other elements into another crystal's structure, and relaxing or resizing it with learned potentials"}, "ground_state": {"method": "r²SCAN", "program": "our DFT code", "energy_above_hull_meV_per_atom": 0, "magnetic_order": "none"}, "notes_on_the_results": {"notes": ["The highest energy at which K 3p holds most of the states is −11.97 eV, and the next band begins 5.25 eV above that.", "The rest of the states lies in shells that aren't named, such as most elements' outer s, or in no orbital, as between the atoms. At the conduction-band bottom it is so large that the named shells are a poor description. Most metals' empty p shells aren't projected on, so their neighbours' counts and shares take in part of that weight."]}, "run_times": {"this_property": ["Our DFT code, r²SCAN single point with density of states (8 atoms, 245 k-points, 2,250-point k-mesh for the density of states): 14 s on 16 vCPUs (Intel Xeon)."]}}